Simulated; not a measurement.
{"formula": "Sr3In2(PO4)4", "space_group": "P2_1/c", "property": "elastic stiffness", "method": {"name": "r²SCAN, from the stresses under strains of about 1% with the atoms relaxed, at 0 K", "program": "dft", "known_error": "In our tests of r²SCAN on semiconductors and insulators without moments, the bulk modulus was typically 6% from the measured one (167 crystals), and the shear modulus 4%, mostly too high (57)."}, "notes": ["The constants are the independent ones, in Voigt's notation, with x along a and y in the plane of a and b.", "The first three moduli are a polycrystal's, as Hill's means of Reuss's and Voigt's bounds, and they give the sound speeds and the Debye temperature. The hydrostatic bulk modulus is a single crystal's, in the limit of zero pressure. The minimum conductivity is Cahill's estimate of what vibrations alone would carry in the same solid fully disordered, at high temperature, and isn't the crystal's.", "An elastically stable crystal can still have unstable vibrations.", "The remaining notes are on the crystal's structure and ground state.", "The gap in r²SCAN is typically 20 to 30% too narrow, by our tests."], "caution": "Some of these results are doubtful; see the notes after them.", "values": {"bulk_modulus_GPa": 45.1, "shear_modulus_GPa": 36.5, "young_modulus_GPa": 86.2, "poisson_ratio": 0.18, "elastically_stable": true, "elastic_constants_GPa": {"C11": 53.1, "C12": 14.7, "C13": 44.8, "C22": 81.2, "C23": 29.7, "C33": 164, "C44": 26.5, "C55": 47.2, "C66": 60.3, "C15": 5.0, "C25": 16.5, "C35": -1.9, "C46": 0.0}, "density_g_per_cm3": 4.28, "hydrostatic_bulk_modulus_GPa": 37.2, "bulk_modulus_bounds_GPa": [37.2, 53.0], "shear_modulus_bounds_GPa": [32.2, 40.8], "universal_anisotropy_index": 1.8, "bulk_over_shear_modulus": 1.24, "young_moduli_along_x_y_z_GPa": [39.9, 69.3, 121], "linear_compressibilities_along_x_y_z_per_TPa": [16.8, 10.6, -0.47], "longitudinal_sound_speed_km_per_s": 4.68, "transverse_sound_speed_km_per_s": 2.92, "mean_sound_speed_km_per_s": 3.22, "debye_temperature_K": 402, "minimum_lattice_thermal_conductivity_W_per_m_K": 1.0}, "structure": {"cell": {"a": 8.721, "b": 9.716, "c": 8.89, "beta": 116.03}, "sites": [["Sr", "2a", 0, 0, 0], ["Sr", "4e", 0.2493, 0.158, 0.4483], ["In", "4e", 0.265, 0.6359, 0.27], ["P", "4e", 0.0321, 0.6333, 0.8499], ["P", "4e", 0.4098, 0.5784, 0.6954], ["O", "4e", 0.0408, 0.5087, 0.2303], ["O", "4e", 0.0749, 0.704, 0.7163], ["O", "4e", 0.0972, 0.2236, 0.6251], ["O", "4e", 0.1932, 0.5979, 0.0098], ["O", "4e", 0.2833, 0.6204, 0.5166], ["O", "4e", 0.3257, 0.0377, 0.2474], ["O", "4e", 0.4155, 0.0407, 0.7963], ["O", "4e", 0.4485, 0.7048, 0.816]], "relaxed_in": "r²SCAN", "starting_structure": "a guess, made by putting other elements into another crystal's structure, and relaxing or resizing it with learned potentials"}, "ground_state": {"method": "r²SCAN", "program": "dft", "energy_above_hull_meV_per_atom": 0, "magnetic_order": "none"}, "notes_on_the_results": {"notes": ["The crystal is so anisotropic that its polycrystal's bulk modulus, and what follows from that, is only a rough guide."]}, "run_times": {"this_property": ["r²SCAN relaxation in a fixed cell for the elastic constants, 9 runs (50 atoms, 32 k-points): from 19 s (4 steps) to 98 s (6 steps) on 16 vCPUs, summing to 7.8 min."]}}